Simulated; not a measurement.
{"material": "Fm-3m Ni(111) on Pnma GeS(100)", "family": "metals on semiconductors and insulators", "design": {"substrate": "GeS", "film": "Ni", "fit": 1}, "method": "One abrupt interface between two stoichiometric slabs in vacuum, at 0 K, with the film strained to the substrate. Indices are on the axes of each space group's standard setting. Each crystal was relaxed beforehand in r²SCAN+rVV10 in VASP. The learned potential PET-MAD ranked its faces and endings, and with D3 chose the arrangement, and but for magnetic metals and some other magnets set the film's thinning and inner displacements and each slab's far face, which DFT holds as they are. r²SCAN+rVV10 in our DFT code (PAW, 480 eV, dipole correction) relaxed up to 6 Å on each side of the interface, and the same atoms of each slab alone, for up to three pairs of endings. The values are those of the pair with the highest work of separation less the cost of its two cuts, which is the potential's less what the bare slabs gain in DFT. Band edges are those of the unstrained bulk crystals in HSE06, plus any spin–orbit shift from r²SCAN in VASP, lined up by the atoms' potentials in each slab's middle, and followed to the interface along any field there.", "check_against_measurements": {"summary": "The barriers were compared with published measurements on 249 pairs, whatever face was measured and with a pair's two barriers related by its measured gap, and were 0.45 eV off for electrons and 0.53 for holes (root mean square), with the largest misses on wide gaps. Their differences between two substrates under one metal beat predicting none, though for electrons only narrowly without the gaps of over 5 eV, but those between two metals on one substrate didn't: they were 0.44 eV off against 0.38, though 70% of those measured at 0.2 eV or more had the right sign. The works were compared with those of 62 pairs, mostly from liquid drops on ceramics or glass and then raised by 28% (the median by which the solid metals' calculated surface energies exceed their liquids' measured surface tensions), and were 0.76 J/m² too high on average, most of all on nitrides, SiC and diamond, and their differences were worse than predicting none (1.04 against 0.54 J/m²). The dipole is unchecked. Where two metals' barriers were calculated to differ by 0.65 eV or more, the measured difference was typically a third of that, so a ranking of metals is the calculation's, and may not hold in real contacts. The 25 electron barriers that were calculated at 0.6 eV or less, with 1.5 eV or more for holes, were 0.5 eV too low on average. About a fifth of the library was added after this comparison: most of its magnets, ordered alloys and semimetals, every crystal of over 24 atoms, and those with Pr, Nd or a noble gas. Eleven electron barriers with those metals, seven of them Cr's, were then 0.77 eV off, or 0.43 without Cr on BN, which was 2.2 eV too low. Three more were stopped unfinished.", "properties": {"electron barrier": {"bar": "missed, with an error in a change of substrate of 0.63 eV, against a bar of 0.40 and 1.31 for predicting no change", "least_change_taken_as_resolved": "0.65 eV"}, "hole barrier": {"bar": "missed, with an error in a change of substrate of 0.80 eV, against a bar of 0.40 and 1.71 for predicting no change", "least_change_taken_as_resolved": "0.8 eV"}}, "failed": {"a barrier's change between two metals on one substrate": "an error of 0.44 eV, against a bar of 0.40 and 0.38 for predicting no change", "work of separation": "an error in a change of 1.04 J/m², against a bar of 0.45 and 0.54 for predicting no change"}}, "known_limit": "Against measurements of liquid metals on crystals with a gap, this method's works of separation did worse than predicting no change. They are those of ideal, clean faces, and can be many times the measured ones, above all on diamond, SiC and nitrides.", "warnings": ["Nothing tests how far the two crystals would react in time, or whether this interface could be grown. Other faces, endings or oxygen contents can give very different values."], "substrate": {"formula": "GeS", "space_group": "Pnma", "lattice_lengths_A": [10.519, 3.602, 4.409], "face": "(100)", "cells_in_the_ending": 1, "outer_planes_before_relaxing": "GeS, GeS at 2.5 Å", "on_the_relaxed_bare_face": "each element's outermost atom lies at a depth of 0.0 Å for Ge and 0.3 Å for S", "hse06_gap_eV": 1.69, "r2scan_rvv10_gap_without_spin_orbit_coupling_eV": 1.3, "spin_orbit_coupling_included": true, "bare_ionisation_energy_eV": 5.15, "bare_electron_affinity_eV": 3.47}, "film": {"formula": "Ni", "space_group": "Fm-3m", "lattice_lengths_A": [3.469, 3.469, 3.469], "face": "(111)", "cells_in_the_ending": 1, "outer_planes_before_relaxing": "Ni, Ni at 2.0 Å", "note": "The lattice lengths are the unstrained crystal's, and the bare levels the strained film's.", "bare_work_function_eV": 4.93}, "fit": "6 cells of Ni(111) on 2 of GeS(100), with [1-21] along [001], in 31.8 Å² and 76 atoms; the film is strained by +3.8% and −2.1% in the plane and −0.9% along its normal", "values": {"electron_barrier_eV": 0.64, "hole_barrier_eV": 1.05, "work_of_separation_J_per_m2": 1.61, "shortest_distance_across_A": 2.29, "interface_dipole_eV": 0.82}, "standard_errors": {}, "definitions": {"electron_barrier_eV": "The substrate's conduction edge less the Fermi level.", "hole_barrier_eV": "The Fermi level less the substrate's valence edge.", "work_of_separation_J_per_m2": "The energy to part the interface into two relaxed slabs, with the film still strained.", "shortest_distance_across_A": "The shortest distance between an atom of the substrate and one of the film.", "interface_dipole_eV": "How far joining raises the film's levels against the substrate's, from where a common vacuum level puts them."}, "search": ["the learned potential PET-MAD, with D3's dispersion, relaxed 32 placings, and has a work of separation of 2.22 J/m² for this one", "GeS ends, before relaxing and in one cell of its face, in GeS, GeS at 2.5 Å", "in the search, ferromagnetic Ni kept its bulk's structure throughout"], "other_endings": [], "bonding": "shortest distance across 2.29 Å (Ni–Ge, the film's atom first); contacts within 1.17 times their covalent radii and 0.7 Å of both atoms' shortest: Ni–Ge 12.6 per nm² at 2.29–2.45 Å, Ni–S 9.4 per nm² at 2.34–2.38 Å", "structure": {"cell_A": [[0.0, 4.409, 0.0], [-7.204, 0.0, 0.0], [0.0, 0.0, 50.4]], "symbols": "Ge S S Ge Ge S S Ge Ge S S Ge Ge S S Ge Ge S S Ge Ge S S Ge Ge S S Ge Ge S S Ge Ge S S Ge Ge S S Ge Ni Ni Ni Ni Ni Ni Ni Ni Ni Ni Ni Ni Ni Ni Ni Ni Ni Ni Ni Ni Ni Ni Ni Ni Ni Ni Ni Ni Ni Ni Ni Ni Ni Ni Ni Ni", "substrate_atoms": 40, "positions_from_the_learned_potential_A": [[-0.9, 2.65, 7.34], [-2.7, 4.25, 7.66], [-0.9, 2.06, 9.69], [-2.7, 0.46, 9.99], [-0.9, 3.83, 12.71], [-2.7, 2.24, 13.0], [-0.9, 0.03, 15.07], [-2.7, 1.63, 15.37], [-0.9, 2.78, 17.97], [-2.7, 4.38, 18.26], [-0.9, 2.17, 20.33], [-2.7, 0.58, 20.63], [-0.9, 3.83, 23.23], [-2.7, 2.24, 23.52], [-0.9, 0.03, 25.59], [-2.7, 1.63, 25.89], [-0.9, 2.65, 28.75], [-2.67, 4.26, 28.81], [-0.9, 2.28, 31.37], [-2.82, 0.41, 31.23], [-4.5, 2.65, 7.34], [-6.3, 4.25, 7.66], [-4.5, 2.06, 9.69], [-6.3, 0.46, 9.99], [-4.5, 3.83, 12.71], [-6.3, 2.24, 13.0], [-4.5, 0.03, 15.07], [-6.3, 1.63, 15.37], [-4.5, 2.78, 17.97], [-6.3, 4.38, 18.26], [-4.5, 2.17, 20.33], [-6.3, 0.58, 20.63], [-4.5, 3.83, 23.23], [-6.3, 2.24, 23.52], [-4.5, 0.03, 25.59], [-6.3, 1.63, 25.89], [-4.5, 2.71, 28.44], [-6.33, 4.26, 28.81], [-4.5, 2.07, 30.87], [-6.18, 0.41, 31.23], [-2.1, 0.07, 43.06], [-0.9, 0.8, 41.07], [-0.9, 3.74, 39.09], [-2.1, 0.07, 37.1], [-0.9, 0.8, 35.12], [-0.9, 3.74, 33.13], [-4.5, 0.07, 43.06], [-3.3, 0.8, 41.07], [-3.3, 3.74, 39.09], [-4.5, 0.07, 37.1], [-3.3, 0.8, 35.12], [-3.3, 3.74, 33.13], [-3.3, 2.27, 43.06], [-2.1, 3.01, 41.07], [-2.1, 1.54, 39.09], [-3.3, 2.27, 37.1], [-2.1, 3.01, 35.12], [-2.1, 1.54, 33.13], [-6.9, 0.07, 43.06], [-5.7, 0.8, 41.07], [-5.7, 3.74, 39.09], [-6.9, 0.07, 37.1], [-5.7, 0.8, 35.12], [-5.7, 3.74, 33.13], [-5.7, 2.27, 43.06], [-4.5, 3.01, 41.07], [-4.5, 1.54, 39.09], [-5.7, 2.27, 37.1], [-4.5, 3.01, 35.12], [-4.5, 1.54, 33.13], [-0.9, 2.27, 43.06], [-6.9, 3.01, 41.07], [-6.9, 1.54, 39.09], [-0.9, 2.27, 37.1], [-6.9, 3.01, 35.12], [-6.9, 1.54, 33.13]], "relaxed_positions_A": [[-0.9, 2.65, 7.34], [-2.7, 4.25, 7.66], [-0.9, 2.06, 9.69], [-2.7, 0.46, 9.99], [-0.9, 3.83, 12.71], [-2.7, 2.24, 13.0], [-0.9, 0.03, 15.07], [-2.7, 1.63, 15.37], [-0.9, 2.78, 17.97], [-2.7, 4.38, 18.26], [-0.9, 2.17, 20.33], [-2.7, 0.58, 20.63], [-0.9, 3.83, 23.23], [-2.7, 2.24, 23.52], [-0.9, 0.03, 25.59], [-2.7, 1.63, 25.89], [-0.9, 2.64, 28.52], [-2.67, 4.22, 28.73], [-0.9, 2.06, 31.17], [-2.76, 0.38, 31.21], [-4.5, 2.65, 7.34], [-6.3, 4.25, 7.66], [-4.5, 2.06, 9.69], [-6.3, 0.46, 9.99], [-4.5, 3.83, 12.71], [-6.3, 2.24, 13.0], [-4.5, 0.03, 15.07], [-6.3, 1.63, 15.37], [-4.5, 2.78, 17.97], [-6.3, 4.38, 18.26], [-4.5, 2.17, 20.33], [-6.3, 0.58, 20.63], [-4.5, 3.83, 23.23], [-6.3, 2.24, 23.52], [-4.5, 0.03, 25.59], [-6.3, 1.63, 25.89], [-4.5, 2.7, 28.38], [-6.34, 4.22, 28.73], [-4.5, 1.98, 30.79], [-6.24, 0.38, 31.21], [-2.1, 0.02, 43.12], [-0.9, 0.75, 41.13], [-0.9, 3.69, 39.15], [-2.1, 0.05, 37.16], [-0.9, 0.8, 35.18], [-0.9, 3.85, 33.17], [-4.5, 0.02, 43.12], [-3.3, 0.75, 41.13], [-3.3, 3.69, 39.15], [-4.5, 0.06, 37.15], [-3.3, 0.86, 35.15], [-3.31, 3.85, 33.22], [-3.3, 2.22, 43.12], [-2.1, 2.96, 41.13], [-2.1, 1.49, 39.15], [-3.3, 2.26, 37.14], [-2.09, 3.04, 35.19], [-2.08, 1.66, 33.19], [-6.9, 0.02, 43.12], [-5.7, 0.75, 41.13], [-5.7, 3.69, 39.15], [-6.9, 0.05, 37.16], [-5.7, 0.86, 35.15], [-5.69, 3.85, 33.22], [-5.7, 2.22, 43.12], [-4.5, 2.96, 41.13], [-4.5, 1.49, 39.15], [-5.7, 2.26, 37.14], [-4.5, 3.04, 35.17], [-4.5, 1.7, 33.11], [-0.9, 2.22, 43.12], [-6.9, 2.96, 41.13], [-6.9, 1.49, 39.15], [-0.9, 2.24, 37.15], [-6.91, 3.04, 35.19], [-6.92, 1.66, 33.19]], "largest_force_eV_per_A": 0.039}, "run_times": ["structure search with the learned potential PET-MAD and D3 (76 atoms): 106 s on 16 vCPUs (AMD EPYC).", "r²SCAN+rVV10 potentials and edges of a bulk crystal in our DFT code (8 atoms): 6 s on 16 vCPUs (Intel Xeon).", "HSE06 band edges of a bulk crystal in our DFT code (8 atoms): 6 s on 16 vCPUs (AMD EPYC).", "r²SCAN+rVV10 relaxation of a slab in our DFT code, 3 runs (36 to 76 atoms): 44 to 931 s each on 16 vCPUs (Intel Xeon).", "r²SCAN+rVV10 single point of a slab in our DFT code (76 atoms): 403 s on 60 vCPUs (Intel Xeon).", "r²SCAN+rVV10 single point of a slab in our DFT code, 2 runs (36 to 40 atoms): 97 s each on 16 vCPUs (Intel Xeon)."]}